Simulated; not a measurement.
{"property": "energy of a planar fault in a random alloy", "host": "Ru", "host_structure": "hcp", "alloy": "Ru(1−x)Rh(x) at x = 0.333", "fault": "midpoint of the slip by 1/3[1 -1 0 0] on (0 0 0 1)", "series": ["The midpoint of the slip by 1/3[1 -1 0 0] on (0 0 0 1) in hcp Ru(1−x)Rh(x)"], "definition": "The energy is the excess over the same cell before it slips, for each unit of area. The midpoint lies at or near the top of the slip's barrier. It's the mean over six planes, each slipped in turn, with no atoms changing places, and so with no segregation. The alloy is taken as random, in the host's structure, and needn't be stable so.", "method": "r²SCAN, with plane waves and PAW, in a leaning periodic cell of 72 atoms with no vacuum, and one fault in its 13 Å. The cell is a special quasirandom one of our own making, with as many guests in each plane, annealed so that their pairs, and the changes in those on slipping, are near a random alloy's. Its volume and c/a and atoms were relaxed. After each slip the atoms and the cell's height relaxed again, with each atomic plane's centre held sideways. The plane waves faded out smoothly about a cutoff of 450 eV, with Gaussian smearing of 0.2 eV, and energies are taken to zero width. It was relaxed on 3×3×2 k-points, and its energy is on 6×6×4. The DFT code's search for lower electronic states ran on each final structure, on the coarser mesh, and included magnetic ones. PBEsol and RPBE repeated every slip as single points on r²SCAN's structures, at 360 and 360 eV. The structures were scaled by 0.996 for PBEsol and 1.011 for RPBE, which brings the pure host to that functional's own volume. There is no spin–orbit coupling, and no vibration or temperature. r²SCAN took 3 such cells, from different seeds, and the energy is their mean. The other methods took the first alone, and add r²SCAN's change from that to the mean. The details below are the first's.", "known_errors": "The energy of slip hasn't been checked against measurements. Denser k-meshes moved three metallic alloys' energies by about 2 mJ/m² or less, which is up to a third of a small one. Six pure metals in this short cell were within 3 mJ/m² of their own records, which is 16% for Ag. Dilute cells from different seeds can be alike, and then understate the error. ", "fault_energy_mJ_per_m2": {"r2SCAN": 780, "PBEsol": 818, "RPBE": 698}, "agreement": "The methods agree on the sign. They span 120, or 16% of their mean size.", "by_cell_r2SCAN_mJ_per_m2": [781, 781, 779], "by_slip_mJ_per_m2": {"r2SCAN": [780, 778, 781, 779, 781, 784], "PBEsol": [819, 816, 819, 817, 819, 822], "RPBE": [699, 696, 699, 697, 700, 701]}, "standard_deviation_of_single_slips_r2SCAN_mJ_per_m2": 2.2, "at_the_fault_r2SCAN": {"on_the_coarser_mesh_mJ_per_m2": 738, "expansion_along_the_normal_ang": 0.1, "bonds_across_a_plane": {"Rh–Rh": {"count": 2.7, "mean_ang": 2.651}, "Rh–Ru": {"count": 10.7, "mean_ang": 2.654}, "Ru–Ru": {"count": 10.7, "mean_ang": 2.664}}}, "before_the_slip_r2SCAN": {"a_ang": 2.706, "c_ang": 4.28, "a_over_the_host's": 1.0005, "bonds_in_the_cell": {"Rh–Rh": {"count": 47.0, "mean_ang": 2.691}, "Rh–Ru": {"count": 194.0, "mean_ang": 2.683}, "Ru–Ru": {"count": 191.0, "mean_ang": 2.669}}, "mean_bader_charges_e": {"Ru": 0.08, "Rh": -0.16}, "cell_ang": [[8.117, -4.686, 0.0], [0.0, 9.373, 0.0], [0.0, 0.0, 12.841]], "atoms_ang": ["Ru 1.342 0.795 1.073", "Ru 2.700 3.111 1.071", "Rh 4.051 0.793 1.074", "Ru 5.412 3.134 1.053", "Rh 6.754 0.792 1.071", "Ru -0.004 7.838 1.059", "Rh 1.359 5.446 1.079", "Rh 2.704 -1.568 1.076", "Ru 4.065 5.450 1.085", "Ru 5.409 -1.577 1.063", "Ru 6.772 -3.902 1.062", "Ru 0.006 3.110 1.067", "Ru 2.705 1.560 3.223", "Ru 4.050 3.891 3.197", "Ru 5.389 1.564 3.238", "Rh 6.758 3.908 3.188", "Rh 0.016 6.255 3.218", "Ru 1.362 -0.767 3.198", "Ru 2.703 6.240 3.213", "Ru 4.050 -0.775 3.217", "Rh 5.396 -3.123 3.195", "Rh 6.766 -0.784 3.211", "Ru 0.020 1.567 3.206", "Ru 1.362 3.890 3.219", "Ru 1.354 0.804 5.340", "Ru 2.703 3.111 5.340", "Ru 4.055 0.780 5.345", "Ru 5.400 3.114 5.346", "Ru 6.763 0.778 5.349", "Rh -0.002 7.811 5.352", "Ru 1.350 5.450 5.339", "Rh 2.710 -1.559 5.341", "Rh 4.055 5.446 5.357", "Ru 5.415 -1.547 5.367", "Rh 6.772 -3.890 5.370", "Ru 0.003 3.131 5.349", "Ru 2.704 1.559 7.465", "Ru 4.069 3.904 7.493", "Rh 5.400 1.567 7.471", "Ru 6.753 3.923 7.516", "Rh 0.008 6.254 7.488", "Rh 1.358 -0.766 7.509", "Ru 2.725 6.243 7.515", "Ru 4.061 -0.789 7.481", "Ru 5.408 -3.129 7.493", "Ru 6.754 -0.799 7.471", "Ru 0.000 1.570 7.503", "Rh 1.355 3.895 7.484", "Ru 1.339 0.781 9.641", "Rh 2.710 3.128 9.642", "Rh 4.045 0.776 9.633", "Ru 5.420 3.144 9.645", "Rh 6.782 0.788 9.629", "Ru 0.005 7.830 9.643", "Ru 1.361 5.471 9.627", "Ru 2.696 -1.565 9.635", "Ru 4.064 5.455 9.606", "Rh 5.406 -1.579 9.615", "Ru 6.769 -3.905 9.620", "Ru 0.003 3.115 9.633", "Ru 2.696 1.558 11.784", "Ru 4.059 3.890 11.787", "Ru 5.393 1.579 11.760", "Ru 6.771 3.915 11.773", "Rh 0.003 6.268 11.765", "Ru 1.357 -0.762 11.768", "Rh 2.716 6.241 11.747", "Ru 4.048 -0.766 11.772", "Rh 5.414 -3.143 11.779", "Rh 6.765 -0.781 11.786", "Ru 0.008 1.558 11.769", "Ru 1.358 3.885 11.767"]}, "run_times": ["r²SCAN relaxation of the perfect crystal, in the DFT code (2 atoms): 19 s on 8 vCPUs (AMD EPYC).", "r²SCAN relaxation and single point of the perfect alloy, in the DFT code, 3 runs (72 atoms): 666 to 685 s each on 16 vCPUs (AMD EPYC).", "r²SCAN relaxation and single point of the alloy, slipped on one plane, in the DFT code, 18 runs (72 atoms): 560 to 1,019 s each on 16 vCPUs (AMD EPYC).", "PBEsol search for the perfect crystal's volume, in the DFT code (2 atoms): 7 s on 8 vCPUs (AMD EPYC).", "PBEsol single points on r²SCAN's structures, in the DFT code, 7 runs (72 atoms): 180 to 253 s each on 16 vCPUs (AMD EPYC).", "RPBE search for the perfect crystal's volume, in the DFT code (2 atoms): 9 s on 8 vCPUs (AMD EPYC).", "RPBE single points on r²SCAN's structures, in the DFT code, 7 runs (72 atoms): 196 to 244 s each on 16 vCPUs (AMD EPYC)."]}